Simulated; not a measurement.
{"title": "Ordered monolayers of R–SO₃H (R = octadecyl) on bare rutile GeO₂(110)", "method": "Plane-wave PAW DFT in VASP 6.6.1, at 0 K with no vibrations. rev-vdW-DF2 relaxed the structures, and r²SCAN+rVV10, optB88-vdW and BEEF-vdW are single points on those. The three vdW-DFs use VASP's recommended PAW datasets at 500 eV, and r²SCAN+rVV10 harder ones at 600 eV. The single points have real-space projectors, a dipole correction and on a metal a finer mesh of k-points than the relaxations. Smearing is Gaussian, of 0.15 eV on a metal and otherwise 0.03, and energies are extrapolated to none. At each density, rigid molecules with extended chains were packed from random starts, the learned potential PET-MAD-S with D3 relaxed and varied the best of those, and DFT relaxed the lowest few. The free molecule is the lowest of up to four conformers, with its chain extended. A second search on the potential began from the lowest arrangements of the heads and their protons that it had found with ethyl tails.", "known_errors": "This kind of calculation missed our marks against measured monolayers, each of which was compared at its measured density, or else at the one with the lowest energy per molecule. For 33 layers the change of work function was off by 0.5 to 0.6 eV (69 to 87%, by the functional), mostly too negative, which is about as poor as guessing one value. Only 8 of those were measured from a clean face, and there rev-vdW-DF2 was off by 0.4 eV (56%). The tilts of 22 were off by 23° (109%), mostly too large. The thicknesses of 13 were off by 18%, and the densities of 18 by 19%, both mostly too small. The energies are unchecked. A second, harder search of 55 random layers found a packing over 0.1 eV lower for 3 of them, by up to 0.3 eV (16%). It moved their changes of work function, which depend strongly on the packing, by about 0.14 eV (12%) on average, and by up to 1.6 eV. Finer k-points moved 16 layers' energies by at most 0.02 eV (0.3% on average). The layer is a perfect crystal with at most three molecules in its cell, on a flat face. So small a cell can space the heads unevenly, which overstates a layer's crowding. A real layer has disordered chains, domains and pinholes, and may rebuild the face, as thiolates do on Cu, Ag and Au by binding adatoms. The search started from the stated form of the head, with acidic protons free to move, so another form may be lower. No barrier to forming the layer, or to its falling apart, was calculated. The energies leave out the entropy that a gas loses on binding, and any solvent, so they don't by themselves say which density forms. ", "face": {"name": "bare rutile GeO₂(110)", "made": "The slab was cut from the bulk crystal, with 4 trilayers, of which the lowest 2 are held. Its back is bare and relaxed. It keeps the lattice constants of r²SCAN+rVV10, and was relaxed again in each layer's own cell.", "caveat": "Binding on this face changes with the number of layers. On the bare slab, split water is bound about 0.1 eV (7%) more weakly than with five or six."}, "molecule": {"formula": "C₁₈H₃₈O₃S", "smiles": "OS(=O)(=O)CCCCCCCCCCCCCCCCCC", "R": "octadecyl"}, "equation": "R–SO₃H → RSO₃* + H*", "notation": "* marks what is on the face, and a negative energy is downhill from the clean face and the gas. The H* is on one of the face's anions. A tilt is from the face's normal, and the thickness runs from the clean face's highest atom to each molecule's highest, both other than H, and is averaged over the cell's molecules. The change of work function is that of the vacuum level over the face, against that under the slab. It leaves out band bending.", "layers": [{"molecules_per_nm²": 4.2, "area_per_molecule_Å²": 23.8, "molecules_in_the_cell": 3, "k_points": "2×3", "energy_of_the_equation_per_molecule_eV": {"rev-vdW-DF2": -3.25, "r²SCAN+rVV10": -3.56, "optB88-vdW": -4.0, "BEEF-vdW": -2.55}, "energy_per_area_in_rev-vdW-DF2_eV_per_nm²": -13.7, "tilt_of_each_tail_degrees": [41, 42, 41], "thickness_Å": 19.6, "gauche_bonds_within_the_cell's_tails": 0, "each_molecule's_bonds_to_the_face_Å": ["O–Ge 2.00, O–Ge 2.02", "none", "O–Ge 2.03, O–Ge 2.08"], "packings_relaxed_with_the_potential": 477, "DFT's_other_packings_above_it_eV_per_molecule": [0.01, 0.09], "notes_on_the_results": {"doubts": ["Not every molecule has a bond to the face, going by distances.", "Protons moved as it relaxed. In each cell the molecules have given 2 to the face, where by the equation they give 3. The values are of the relaxed structure."]}}, {"molecules_per_nm²": 3.74, "area_per_molecule_Å²": 26.8, "molecules_in_the_cell": 2, "k_points": "2×3", "energy_of_the_equation_per_molecule_eV": {"rev-vdW-DF2": -3.35, "r²SCAN+rVV10": -3.74, "optB88-vdW": -4.11, "BEEF-vdW": -2.57}, "energy_per_area_in_rev-vdW-DF2_eV_per_nm²": -12.5, "tilt_of_each_tail_degrees": [49, 48], "thickness_Å": 17.1, "gauche_bonds_within_the_cell's_tails": 0, "each_molecule's_bonds_to_the_face_Å": ["O–Ge 2.01, O–Ge 2.05", "O–Ge 1.94"], "packings_relaxed_with_the_potential": 479, "DFT's_other_packings_above_it_eV_per_molecule": [0.02, 0.06]}, {"molecules_per_nm²": 2.8, "area_per_molecule_Å²": 35.7, "molecules_in_the_cell": 1, "k_points": "3×3", "energy_of_the_equation_per_molecule_eV": {"rev-vdW-DF2": -3.66, "r²SCAN+rVV10": -4.1, "optB88-vdW": -4.38, "BEEF-vdW": -3.0}, "energy_per_area_in_rev-vdW-DF2_eV_per_nm²": -10.3, "tilt_of_each_tail_degrees": [59], "thickness_Å": 13.9, "gauche_bonds_within_the_cell's_tails": 0, "each_molecule's_bonds_to_the_face_Å": ["O–Ge 2.00, O–Ge 2.05"], "packings_relaxed_with_the_potential": 239, "DFT's_other_packings_above_it_eV_per_molecule": [0.0, 0.02]}], "between_the_densities": {"molecules_per_nm²_with_the_lowest_energy_per_molecule": {"rev-vdW-DF2": 2.8, "r²SCAN+rVV10": 2.8, "optB88-vdW": 2.8, "BEEF-vdW": 2.8}, "one_density_is_within_0.05_eV_of_the_lowest_in_every_method": true, "energy_of_each_added_molecule_eV": {"from 2.80 to 3.74 per nm²": {"rev-vdW-DF2": -2.4, "r²SCAN+rVV10": -2.7, "optB88-vdW": -3.3, "BEEF-vdW": -1.3}, "from 3.74 to 4.20 per nm²": {"rev-vdW-DF2": -2.5, "r²SCAN+rVV10": -2.1, "optB88-vdW": -3.1, "BEEF-vdW": -2.4}}, "note": "An added molecule's energy is a small difference between two layers, which magnifies their errors several times."}, "structure_of_one_layer": {"molecules_per_nm²": 3.74, "cell_Å": [[-8.294, 1.68, 0.0], [1.318, -6.722, 0.0], [0.0, 0.0, 54.0]], "atoms_Å": ["O -4.15 0.84 1.00 held", "Ge -2.33 -1.68 2.46 held", "Ge -1.67 -5.04 2.07 held", "O -1.84 0.10 2.16 held", "O -2.81 -3.46 2.16 held", "O -4.15 0.84 3.44 held", "O -2.33 -1.68 4.26 held", "Ge -4.15 0.84 5.28 held", "Ge -3.49 -2.52 5.51 held", "O -2.38 -4.05 5.39 held", "O -0.95 -6.03 5.39 held", "O -2.33 -1.68 6.68 held", "O -4.15 0.83 7.30", "Ge -2.32 -1.68 8.63", "Ge -1.67 -5.04 8.51", "O -1.87 0.13 8.57", "O -2.79 -3.50 8.59", "O -4.16 0.84 9.76", "O -2.30 -1.68 10.53", "Ge -4.15 0.86 11.66", "Ge -3.49 -2.51 11.73", "O -2.39 -4.04 11.66", "O -0.98 -6.04 11.68", "O -2.28 -1.74 12.99", "O -0.51 -4.20 1.00 held", "Ge -0.00 -0.00 2.46 held", "Ge 0.66 -3.36 2.07 held", "O -6.49 -3.26 2.16 held", "O -0.49 -1.78 2.16 held", "O -0.51 -4.20 3.44 held", "O -0.00 -0.00 4.26 held", "Ge -0.51 -4.20 5.28 held", "Ge -1.16 -0.84 5.51 held", "O -0.06 -2.37 5.39 held", "O -6.92 -2.67 5.39 held", "O -0.00 -0.00 6.68 held", "O -0.50 -4.20 7.30", "Ge -0.00 -0.00 8.61", "Ge 0.66 -3.36 8.53", "O -6.52 -3.22 8.58", "O -0.46 -1.83 8.56", "O -0.51 -4.20 9.76", "O 0.02 -0.03 10.47", "Ge -0.50 -4.22 11.68", "Ge -1.10 -0.83 11.77", "O -0.05 -2.42 11.77", "O -6.93 -2.67 11.69", "O -0.00 -0.00 12.94", "O -6.47 -0.84 1.00 held", "Ge -4.65 -3.36 2.46 held", "Ge -5.31 0.00 2.07 held", "O -4.17 -1.58 2.16 held", "O -5.14 -5.14 2.16 held", "O -6.47 -0.84 3.44 held", "O -4.65 -3.36 4.26 held", "Ge -6.47 -0.84 5.28 held", "Ge -5.82 -4.20 5.51 held", "O -6.03 0.99 5.39 held", "O -4.60 -0.99 5.39 held", "O -4.65 -3.36 6.68 held", "O -6.47 -0.85 7.31", "Ge -4.65 -3.37 8.63", "Ge -5.32 -0.00 8.52", "O -4.19 -1.55 8.60", "O -5.10 -5.18 8.56", "O -6.47 -0.83 9.80", "O -4.67 -3.38 10.55", "Ge -6.48 -0.84 11.75", "Ge -5.86 -4.23 11.79", "O -6.00 0.97 11.81", "O -4.58 -0.97 11.77", "O -4.65 -3.34 13.03", "O -2.10 0.12 14.75", "S -2.79 1.36 14.44", "O -1.96 2.38 13.68", "O -4.08 1.08 13.69", "C -3.17 2.10 16.01", "C -3.51 3.58 16.08", "C -3.54 4.00 17.56", "C -3.77 5.49 17.78", "C -3.85 5.86 19.26", "C -4.16 7.34 19.50", "C -4.27 7.72 20.97", "C -4.59 9.20 21.20", "C -4.71 9.57 22.68", "C -5.04 11.05 22.90", "C -5.17 11.42 24.38", "C -5.51 12.90 24.61", "C -5.65 13.27 26.09", "C -6.00 14.74 26.32", "C -6.13 15.10 27.80", "C -6.50 16.56 28.04", "C -6.63 16.92 29.52", "C -7.05 18.37 29.76", "H -2.23 1.90 16.56", "H -3.95 1.44 16.41", "H -4.49 3.79 15.60", "H -2.74 4.15 15.54", "H -2.58 3.70 18.02", "H -4.32 3.42 18.08", "H -2.96 6.06 17.30", "H -4.70 5.79 17.27", "H -4.64 5.25 19.75", "H -2.91 5.59 19.77", "H -3.37 7.96 19.02", "H -5.10 7.60 18.98", "H -3.32 7.46 21.49", "H -5.05 7.10 21.45", "H -5.53 9.45 20.68", "H -3.81 9.82 20.72", "H -3.76 9.33 23.20", "H -5.49 8.94 23.15", "H -4.27 11.68 22.43", "H -5.99 11.29 22.38", "H -4.23 11.18 24.90", "H -5.95 10.79 24.85", "H -4.74 13.53 24.14", "H -6.46 13.14 24.08", "H -4.71 13.02 26.61", "H -6.43 12.63 26.55", "H -5.22 15.38 25.85", "H -6.94 14.98 25.79", "H -5.18 14.87 28.32", "H -6.90 14.45 28.27", "H -7.46 16.79 27.53", "H -5.75 17.22 27.57", "H -7.36 16.23 30.00", "H -5.66 16.72 30.02", "H -8.04 18.57 29.31", "H -6.33 19.07 29.30", "H -7.11 18.61 30.83", "O -7.30 -1.76 15.86", "S -6.32 -0.92 15.19", "O -4.93 -1.16 15.54", "O -6.45 -1.13 13.67", "C -6.76 0.77 15.52", "C -6.79 1.03 17.02", "C -7.16 2.49 17.29", "C -7.23 2.84 18.77", "C -7.55 4.32 19.01", "C -7.64 4.70 20.48", "C -7.97 6.18 20.69", "C -8.08 6.57 22.16", "C -8.41 8.05 22.38", "C -8.54 8.43 23.85", "C -8.87 9.91 24.07", "C -9.01 10.28 25.54", "C -9.35 11.75 25.77", "C -9.50 12.13 27.24", "C -9.85 13.61 27.44", "C -10.02 14.01 28.91", "C -10.39 15.49 29.07", "C -10.61 15.91 30.52", "H -7.75 0.93 15.05", "H -6.03 1.40 14.99", "H -5.81 0.79 17.48", "H -7.52 0.36 17.50", "H -8.13 2.71 16.81", "H -6.44 3.16 16.79", "H -7.98 2.21 19.28", "H -6.26 2.60 19.26", "H -6.79 4.94 18.50", "H -8.51 4.56 18.51", "H -8.40 4.08 20.99", "H -6.68 4.47 20.98", "H -8.92 6.42 20.17", "H -7.19 6.80 20.20", "H -7.13 6.33 22.68", "H -8.85 5.95 22.65", "H -9.36 8.29 21.85", "H -7.63 8.67 21.89", "H -9.31 7.80 24.32", "H -7.59 8.19 24.37", "H -9.81 10.15 23.54", "H -8.08 10.54 23.60", "H -9.79 9.65 26.01", "H -8.07 10.03 26.08", "H -10.29 12.00 25.23", "H -8.57 12.38 25.30", "H -10.29 11.50 27.70", "H -8.57 11.89 27.78", "H -10.77 13.84 26.89", "H -9.06 14.23 26.98", "H -9.09 13.79 29.47", "H -10.81 13.38 29.37", "H -9.59 16.11 28.62", "H -11.30 15.70 28.48", "H -9.71 15.73 31.13", "H -11.44 15.33 30.98", "H -10.87 16.98 30.60", "H -2.49 -1.15 13.78", "H -5.13 -2.66 13.58"]}, "run_times": ["rev-vdW-DF2 relaxation of a molecule in VASP, with the learned potential PET-MAD-S choosing the steps, 3 runs (60 atoms): 833 to 1,070 s each on 32 vCPUs (AMD EPYC).", "single points of a molecule in VASP, in rev-vdW-DF2, optB88-vdW, BEEF-vdW (60 atoms): 626 s on 32 vCPUs (AMD EPYC).", "single points of a molecule in VASP, in r²SCAN+rVV10 (60 atoms): 760 s on 32 vCPUs (AMD EPYC).", "search over packings with the learned potential PET-MAD-S and D3, 12 runs (96 to 276 atoms): 894 to 6,098 s each on 32 vCPUs (AMD EPYC, Intel Xeon).", "rev-vdW-DF2 relaxation in VASP, with the learned potential PET-MAD-S choosing the steps, 15 runs (72 to 276 atoms): 536 to 8,991 s each on 32 vCPUs (AMD EPYC, Intel Xeon).", "single points in VASP, in rev-vdW-DF2, optB88-vdW, BEEF-vdW, 5 runs (72 to 276 atoms): 688 to 2,587 s each on 32 vCPUs (AMD EPYC, Intel Xeon).", "single points in VASP, in r²SCAN+rVV10, 6 runs (48 to 276 atoms): 806 to 4,727 s each on 32 vCPUs (AMD EPYC).", "single points in VASP, in rev-vdW-DF2, with spin, 3 runs (108 to 276 atoms): 649 to 3,611 s each on 32 vCPUs (AMD EPYC, Intel Xeon).", "search over packings with the learned potential PET-MAD-S and D3, 6 runs (60 to 108 atoms): 304 to 691 s each on 16 vCPUs (AMD EPYC).", "rev-vdW-DF2 relaxation in VASP, with the learned potential PET-MAD-S choosing the steps, 3 runs (48 atoms): 649 to 1,135 s each on 16 vCPUs (AMD EPYC, Intel Xeon).", "single points in VASP, in rev-vdW-DF2, optB88-vdW, BEEF-vdW (48 atoms): 1,641 s on 16 vCPUs (AMD EPYC)."]}